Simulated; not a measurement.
{"series": "Paramagnetic pairs with F on a site of O in α-Al₂O₃, at the charge 0", "what_changes": "its partner (a small v is a vacancy)", "about": "These values are gathered from the members' own records, and the series may have further members that aren't given here. A pair of members is compared in the methods that have both. The methods disagree on it if two put it in opposite orders, each by more than any stated margin, and it's otherwise too close to tell if one is within that margin. Signs are counted likewise. A percentage is null where the mean size is within the margin. Agreement between methods doesn't show that they're right.", "quantities": [{"quantity": "the principal hyperfine coupling of ²⁷Al, for the shell and along the axis where it's largest in HSE06, in MHz", "methods_and_checks": ["These are calculated by DFT in VASP, in HSE06, a dielectric-dependent PBE0, r²SCAN and PBEsol, all at HSE06's static structure, with no spin–orbit coupling. Even in the hybrids, a small isotropic part can be off by tens of per cent or more for that reason, as each record's tests on radicals show. Each cell has one k-point. For the same spin density a coupling goes as 1/S. Against measured couplings, HSE06's median error in size was 7% for nuclei other than transition-metal guests' own, which passed our check, and 39% for those, which missed it: d³ and d⁵ ions were too small, and the d⁷ and d⁸ ions of Co, Ni and Cu too large."], "members": [{"member": "C_O, S = 1/2", "HSE06": 88.4, "DD-PBE0": 89.2, "r²SCAN": 83.8, "PBEsol": 86.6}, {"member": "Ga_Al, S = 1/2", "note": "never the lowest charge", "HSE06": 13.9, "DD-PBE0": 12.9, "r²SCAN": 13.8, "PBEsol": 18.0}, {"member": "La_Al, S = 1/2", "note": "never the lowest charge", "HSE06": 744.0, "DD-PBE0": 750.0, "r²SCAN": 726.0, "PBEsol": 715.0}, {"member": "Y_Al, S = 1/2", "note": "never the lowest charge", "HSE06": 787.0, "DD-PBE0": 788.0, "r²SCAN": 783.0, "PBEsol": 774.0}, {"member": "v_Al, S = 1", "HSE06": -13.1, "DD-PBE0": -13.5, "r²SCAN": -11.5, "PBEsol": -10.1}, {"member": "v_O, S = 1/2", "HSE06": 761.0, "DD-PBE0": 764.0, "r²SCAN": 748.0, "PBEsol": 748.0}], "agreement": {"margin": 1.0, "all methods": {"on_each_member's_sign": {"agree": 6, "disagree": 0}, "on_each_pair's_order": {"agree": 15, "disagree": 0}}, "DD-PBE0 against HSE06": {"on_each_member's_sign": {"agree": 6, "disagree": 0}, "on_each_pair's_order": {"agree": 15, "disagree": 0}, "mean_difference": 1.57, "mean_absolute_difference_as_percent_of_the_mean_size": 0.5, "mean_absolute_difference_in_changes_between_members_as_percent_of_their_mean_size": 0.7}, "r²SCAN against HSE06": {"on_each_member's_sign": {"agree": 6, "disagree": 0}, "on_each_pair's_order": {"agree": 15, "disagree": 0}, "mean_difference": -6.35, "mean_absolute_difference_as_percent_of_the_mean_size": 1.7, "mean_absolute_difference_in_changes_between_members_as_percent_of_their_mean_size": 2.0}, "PBEsol against HSE06": {"on_each_member's_sign": {"agree": 6, "disagree": 0}, "on_each_pair's_order": {"agree": 15, "disagree": 0}, "mean_difference": -8.28, "mean_absolute_difference_as_percent_of_the_mean_size": 2.7, "mean_absolute_difference_in_changes_between_members_as_percent_of_their_mean_size": 3.3}}}, {"quantity": "the principal hyperfine coupling of ¹⁷O, for the shell and along the axis where it's largest in HSE06, in MHz", "methods_and_checks": ["These are calculated by DFT in VASP, in HSE06, a dielectric-dependent PBE0, r²SCAN and PBEsol, all at HSE06's static structure, with no spin–orbit coupling. Even in the hybrids, a small isotropic part can be off by tens of per cent or more for that reason, as each record's tests on radicals show. Each cell has one k-point. For the same spin density a coupling goes as 1/S. Against measured couplings, HSE06's median error in size was 7% for nuclei other than transition-metal guests' own, which passed our check, and 39% for those, which missed it: d³ and d⁵ ions were too small, and the d⁷ and d⁸ ions of Co, Ni and Cu too large."], "members": [{"member": "C_O, S = 1/2", "HSE06": -47.7, "DD-PBE0": -48.2, "r²SCAN": -50.5, "PBEsol": -46.4}, {"member": "Ga_Al, S = 1/2", "note": "never the lowest charge", "HSE06": -148.0, "DD-PBE0": -150.0, "r²SCAN": -150.0, "PBEsol": -142.0}, {"member": "La_Al, S = 1/2", "note": "never the lowest charge", "HSE06": -119.0, "DD-PBE0": -120.0, "r²SCAN": -120.0, "PBEsol": -119.0}, {"member": "Y_Al, S = 1/2", "note": "never the lowest charge", "HSE06": -75.2, "DD-PBE0": -74.8, "r²SCAN": -77.2, "PBEsol": -81.8}, {"member": "v_Al, S = 1", "HSE06": -147.0, "DD-PBE0": -155.0, "r²SCAN": -156.0, "PBEsol": -103.0}, {"member": "v_O, S = 1/2", "HSE06": -51.3, "DD-PBE0": -51.6, "r²SCAN": -51.9, "PBEsol": -52.2}], "agreement": {"margin": 1.0, "all methods": {"on_each_member's_sign": {"agree": 6, "disagree": 0}, "on_each_pair's_order": {"agree": 13, "disagree": 2}}, "DD-PBE0 against HSE06": {"on_each_member's_sign": {"agree": 6, "disagree": 0}, "on_each_pair's_order": {"agree": 14, "disagree": 0, "too_close_to_tell": 1}, "mean_difference": -1.9, "mean_absolute_difference_as_percent_of_the_mean_size": 2.1, "mean_absolute_difference_in_changes_between_members_as_percent_of_their_mean_size": 5.7}, "r²SCAN against HSE06": {"on_each_member's_sign": {"agree": 6, "disagree": 0}, "on_each_pair's_order": {"agree": 14, "disagree": 0, "too_close_to_tell": 1}, "mean_difference": -2.9, "mean_absolute_difference_as_percent_of_the_mean_size": 3.0, "mean_absolute_difference_in_changes_between_members_as_percent_of_their_mean_size": 5.7}, "PBEsol against HSE06": {"on_each_member's_sign": {"agree": 6, "disagree": 0}, "on_each_pair's_order": {"agree": 13, "disagree": 1, "too_close_to_tell": 1}, "mean_difference": 7.3, "mean_absolute_difference_as_percent_of_the_mean_size": 10.0, "mean_absolute_difference_in_changes_between_members_as_percent_of_their_mean_size": 33.0}}}]}